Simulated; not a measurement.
{"reaction": "Ni(CO)3 + PH3 → NiH(PH2)(CO)3", "what": "Oxidative addition in the gas: the metal inserts into the P–H bond of PH3.", "about": "One reaction of two uncharged molecules in the gas. The first is a precursor for atomic layer or chemical vapour deposition, a fragment of one or the product of its earlier exchanges, and the other a co-reactant, etchant, by-product or radical that it may meet. Such reactions run where doses overlap, and are only analogues of those on a surface. The reaction was listed by rule, so the same pair may react faster in another way, and its molecules may never have been made. Each is taken as a monomer, though some, such as BH3 and many of Al's, dimerise. Formulas show which atoms are joined, and no multiple bonds.", "method": {"program": "PySCF 2.15.1, in Gaussian basis sets with density fitting. Elements beyond Kr have scalar-relativistic core potentials, and lighter ones no relativity.", "search": "The learned potential OrbMol-v2 searched each molecule's shapes, conformers and spins. It sought the path from random guesses with the bonds half made, and by drawing the free molecules together, and followed each saddle down on both sides. Isomers of one complex are taken to interconvert freely.", "structures": "The lowest few forms of each molecule and the lowest path's saddles were relaxed in ωB97X-D3(BJ), in def2-TZVP with def2-SVP on C and H. So were that path's intermediates, and the reactants' complex and the deepest one where the potential binds them by over 34 kJ/mol, in one whole spin. That functional also gave the harmonic vibrations (by finite differences), the dipoles, the Mayer bond orders and the Hirshfeld charges, whose free atoms are spherical, spin-restricted Hartree–Fock ones. A structure that is marked as repeated is ωB97X-V's instead, as are its vibrations.", "energies": "Single points on those structures in def2-TZVPD, with no counterpoise correction. ωB97M-V is the main method, and each molecule has the spin that is lowest in it. Open shells are unrestricted, and so is a singlet saddle, pair's complex or molecule with a partly filled d shell, where ωB97X-D3(BJ) finds that lower. Those states were tested for stability only in that functional, from which the others start. The d⁰ molecules of Cr, Ru and Os were tested too, unless a doubt says otherwise, but are taken as open shells only where all four functionals prefer that by 8 kJ/mol or more, since exact exchange favours it. Other singlet molecules are restricted and untested. r²SCAN has no exact exchange, and usually puts barriers too low. Spin–orbit coupling is left out, but for the levels of free O, OH and halogen atoms, which are from separate first-order PBE0 runs in our DFT code.", "CCSD(T)": "On restricted Hartree–Fock orbitals with a frozen core, in def2-TZVPP, plus MP2's change on going to def2-QZVPP. It isn't extrapolated to a complete basis. Transition metals' outer s and p shells, and the d shells of Ga to Br and In to I, are correlated in these valence bases with no counterpoise correction, which overbinds their saddles and complexes (by up to 26 kJ/mol, or 39%, in a few tests in MP2).", "thermal_terms": "Ideal gases at 1 bar, of rigid rotors with unscaled harmonic vibrations, each in one conformer. The entropy of modes under about 100 cm⁻¹ is damped by Grimme's formula. All the methods share these terms.", "rates": "Transition-state theory from the free reactants over each saddle, with Eckart's tunnelling. That is in series with their meeting, as hard spheres 5 Å across, and with the products' parting, by detailed balance with such a meeting (or for a single product, with its falling apart at kT/h). They're forward rates, in the limit of high pressure, with any complex in a steady state. An error of 10 kJ/mol changes one eightfold at 300 °C. The shared entropies' error can be tenfold too, and isn't in the spread."}, "known_errors": ["Against measurements on small molecules, ωB97M-V missed three of our five marks. Its reaction enthalpies are off by 7 kJ/mol on average (8%) in 27 cases with no transition metal, which passed, and by 20 (24%) in 14 with one, which missed. Its 16 rates of abstraction are off threefold on average, which passed. Its 12 other rates are off twentyfold, and their changes between like cases by 106%, which missed. The worst are its only two of transition metals: Ti(NMe2)4 with NH3 is ten million times too slow, for no known reason, and Fe(CO)4 with H2, which changes spin, 20,000 times too fast. Its 20 activation energies are off by 7 kJ/mol (42%), which missed. In that order CCSD(T), which lacks that Ti case, is off by 6%, 16%, elevenfold, eightfold and 21%. Four more cases have no calculated rate. Nearly all the rates are of silanes and germanes, and none is of Mo, W, Ru, Rh or Ir, nor of an exchange between centres, a silylation, an addition to an oxo or a transfer of O.", "In 47 random cases with a rate, most of them small, a separate search from other random starts gave one over ten times higher in 1 (2%), by 300,000 times, and over ten times lower in 2.", "DFT refines only the potential's lowest saddle for a stage, unless that fails. "], "molecules": {"Ni(CO)3": {"spin": "singlet", "charges_e": ["Ni -0.04"], "dipole_D": 0.0, "symmetry_number": 6}, "PH3": {"spin": "singlet", "reacting_bonds": ["P–H 1.42 Å, order 0.98"], "charges_e": ["P +0.02"], "dipole_D": 0.72, "symmetry_number": 3}, "NiH(PH2)(CO)3": {"spin": "singlet", "reacting_bonds": ["Ni–P 2.30 Å, order 0.83", "Ni–H 1.47 Å, order 0.72"], "charges_e": ["Ni -0.04"], "dipole_D": 1.28, "symmetry_number": 1}}, "the_parted_bond_in_the_product": "P–H 3.77 Å, order 0.10", "reaction_enthalpy_at_298_K_kJ_mol": {"ωB97M-V": 46.3, "PW6B95-D3(BJ)": 51.0, "PBE0-D3(BJ)": 37.7, "r²SCAN-D4": 21.4, "CCSD(T)": 30.5, "range": "29.6 kJ/mol, 79% of their mean size", "signs": "agree"}, "of_which_zero_point_kJ_mol": 5.6, "reaction_entropy_at_298_K_J_mol_K": -141.5, "ωB97M-V_reaction_free_energy_at_1_bar_kJ_mol": {"100 °C": 99.5, "200 °C": 113.9, "300 °C": 128.2, "400 °C": 142.2}, "paths": [{"whole_spin": "singlet", "tries": 216, "path": "The lowest found. A lower one may exist.", "stages": [{"no_barrier": "On the potential the free reactants can fall together into an intermediate with both the old and the new bonds with no barrier. ωB97X-D3(BJ) single points at 22 places on that approach, from +4 to -29 kJ/mol over those molecules in their lowest spins, show none over 4 kJ/mol, though one between two of them wouldn't show, and that functional and basis tend to bind more than ωB97M-V does."}, {"saddle_between": "an intermediate with both the old and the new bonds and the product, by descents in DFT", "imaginary_mode_cm-1": "507i", "enthalpy_over_the_free_reactants_at_298_K_kJ_mol": {"ωB97M-V": 117.4, "PW6B95-D3(BJ)": 113.6, "PBE0-D3(BJ)": 98.8, "r²SCAN-D4": 91.4, "CCSD(T)": 97.9, "range": "26.0 kJ/mol, 25% of their mean size", "signs": "agree"}, "of_which_zero_point_kJ_mol": 3.6, "entropy_at_298_K_J_mol_K": -142.3, "parting": ["P–H 3.02 Å, order 0.00"], "forming": ["Ni–P 2.37 Å, order 0.69", "Ni–H 1.45 Å, order 0.73"], "other_bonds_between_the_two": ["C–P 3.03 Å, order 0.12", "C–H 2.02 Å, order 0.12"], "charge_on_the_first_reactants_atoms_e": 0.2, "structure_Å": "Ni 0.00 0.00 0.00; C 0.88 -0.52 -1.46; O 1.37 -0.90 -2.41; C -0.35 -0.05 1.74; O -0.66 -0.14 2.83; C -0.34 1.78 -0.38; O -0.67 2.84 -0.64; P -2.16 -0.79 -0.57; H 0.65 -1.21 0.44; H -2.29 -1.75 0.47; H -2.94 0.18 0.13"}], "lowest_complexes_found": [{"what": "an intermediate with both the old and the new bonds", "enthalpy_over_the_free_reactants_at_298_K_kJ_mol": {"ωB97M-V": -15.9, "PW6B95-D3(BJ)": -12.8, "PBE0-D3(BJ)": -22.0, "r²SCAN-D4": -33.5, "range": "20.7 kJ/mol, 98% of their mean size", "signs": "agree"}, "entropy_at_298_K_J_mol_K": -123.6, "parting": ["P–H 1.48 Å, order 0.77"], "forming": ["Ni–P 2.50 Å, order 0.38", "Ni–H 1.75 Å, order 0.21"], "charge_on_the_first_reactants_atoms_e": -0.06}]}], "rates": {"°C": [100, 200, 300, 400], "log10_rate_constant_cm3_per_molecule_and_s": {"ωB97M-V": [-30.2, -26.6, -24.2, -22.5], "PW6B95-D3(BJ)": [-29.7, -26.2, -23.9, -22.2], "PBE0-D3(BJ)": [-27.6, -24.6, -22.5, -21.1], "r²SCAN-D4": [-26.6, -23.8, -21.9, -20.5], "CCSD(T)": [-27.5, -24.5, -22.5, -21.0], "range": [3.6, 2.8, 2.3, 2.0]}, "ωB97M-V_log10_chance_per_collision": [-20.9, -17.3, -14.9, -13.3], "ωB97M-V_limited_at_300_°C_by": "a saddle", "ωB97M-V_tunnelling_factor_at_the_highest_saddle": [1.2, 1.1, 1.1, 1.1]}, "doubts": ["A single product has to lose its energy in collisions, so at a reactor's low pressure the rate can be far lower, or the product may fall apart in another way.", "Some of these results are doubtful; see the notes after them."], "notes_on_the_results": {"doubts": ["CCSD(T) is unsure for NiH(PH2)(CO)3, whose T1 diagnostic is 0.050.", "In ωB97X-D3(BJ) NiH(PH2)(CO)3 has a singlet form at least 69 kJ/mol lower, in which a new H–P bond has formed, so it may not last.", "CCSD(T) is unsure for the singlet saddle, whose T1 diagnostic is 0.047.", "Only one of the two searches found the lowest saddle, and it found no other near it. So this pair's saddles are easily missed, and a far lower one may exist."]}, "run_times": ["search over shapes, conformers and spins, with the learned potential OrbMol-v2, 3 runs (4 to 11 atoms): 14 to 56 s each on 4 vCPUs (AMD EPYC, Intel Xeon).", "ωB97X-D3(BJ) relaxations and vibrations, and single points in four functionals, in PySCF, 2 runs (7 to 11 atoms): 214 to 755 s each on 8 vCPUs (AMD EPYC, Intel Xeon).", "ωB97X-D3(BJ) relaxations and vibrations, and single points in four functionals, in PySCF (4 atoms): 21 s on 4 vCPUs (AMD EPYC).", "search for a reaction's path, with the learned potential OrbMol-v2, 2 runs (11 atoms): 175 to 550 s each on 16 vCPUs (AMD EPYC).", "ωB97X-D3(BJ) single points along a path, in PySCF (11 atoms): 708 s on 8 vCPUs (AMD EPYC).", "ωB97X-D3(BJ) saddle search and vibrations, and single points in four functionals, in PySCF (11 atoms): 1,325 s on 8 vCPUs (AMD EPYC).", "ωB97X-D3(BJ) relaxation of a complex, its vibrations, and single points in four functionals, in PySCF, 2 runs (11 atoms): 530 to 597 s each on 8 vCPUs (AMD EPYC).", "ωB97X-V relaxation of a complex, its vibrations, and single points in four functionals, in PySCF (11 atoms): 603 s on 32 vCPUs (Intel Xeon).", "CCSD(T) in a triple-zeta basis, and MP2 in that and a quadruple-zeta one, in PySCF, 3 runs (7 to 11 atoms): 718 to 5,827 s each on 16 vCPUs (AMD EPYC, Intel Xeon).", "CCSD(T) in a triple-zeta basis, and MP2 in that and a quadruple-zeta one, in PySCF (4 atoms): 7 s on 4 vCPUs (AMD EPYC)."]}